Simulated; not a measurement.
{"formula": "Mg3TiIr2", "space_group": "Fd-3m", "property": "orbital make-up of the electronic states", "method": {"name": "r²SCAN, with Löwdin's projections of the states", "program": "our DFT code", "known_error": "In our tests on 61 crystals, our DFT code and VASP agreed within 0.05 eV on a centre and 1 point on a share nine times in ten, but another choice of orbitals often changes a share by 10 to 60% of itself, and typically moves a centre by 0.1 eV, or by 0.3 for an early metal's d and 0.7 for a metal's p."}, "notes": ["Our DFT code projects the states on free atoms' orbitals, made orthogonal by Löwdin's method, and our own script averages over energy, so counts and shares are approximate.", "A shell's centre is the mean energy of the middle 80% of its filled states, over all its element's atoms, and its marks are the means around their 10% and 90% points. Its count includes its share of the bonds, so a formally empty shell has one too.", "Energies are from the Fermi level, and states are counted down to −12 eV, or −17 for Ti 3d. A shell may have gaps between its marks, so its centre is a mean and needn't be a level. Weight in a distant band can pull a mark far out, and the centre too.", "Densities of states are of both spins, and are converged to about 5%, except beside narrow peaks and in dips. Those at the Fermi level are averaged over about 0.1 eV, so beside a steep edge they take in its tail.", "The rest of the states lies in shells that aren't named, such as most elements' outer s, or in no orbital, as between the atoms. Most metals' empty p shells aren't projected on, so their neighbours' counts and shares take in part of that weight.", "These states are calculated without spin–orbit coupling, which would split Ir 5d."], "values": {"filled_shells": {"Ti 3d": {"electrons_per_atom": 3.0, "centre_eV": -2.59, "lower_mark_eV": -4.6, "upper_mark_eV": -0.4}, "Ir 5d": {"electrons_per_atom": 8.3, "centre_eV": -2.86, "lower_mark_eV": -4.5, "upper_mark_eV": -1.3}}, "states_at_the_fermi_level_per_eV_per_atom": 0.4, "mean_states_per_eV_per_atom_in_ranges_from_the_fermi_level": {"−1.5 to 0 eV": 0.49, "−0.3 to 0 eV": 0.38, "0 to 0.3 eV": 0.31, "0 to 1.5 eV": 0.44}, "shares_at_the_fermi_level_percent": {"Ti 3d": 42, "Ir 5d": 20, "the rest": 38}, "states_at_the_fermi_level_per_eV_per_atom_of_its_element": {"Ti 3d": 1.01, "Ir 5d": 0.25}}, "structure": {"origin_choice": 2, "cell": {"a": 11.886}, "sites": [["Mg", "48f", 0.4261, 0.125, 0.125], ["Ti", "16c", 0, 0, 0], ["Ir", "32e", 0.2117, 0.2117, 0.2117]], "relaxed_in": "r²SCAN", "starting_structure": "a guess, made by putting other elements into another crystal's structure, and relaxing or resizing it with learned potentials"}, "ground_state": {"method": "r²SCAN", "program": "our DFT code", "energy_above_hull_meV_per_atom": 0, "magnetic_order": "none"}, "notes_on_the_results": {"notes": ["Within 1.5 eV of the Fermi level the density of states, per eV and atom and averaged over about 0.1 eV, is highest (1.04) at the lower end of that range. Within 1.5 eV of the Fermi level it is lowest (0.23) at +1.05 eV."]}, "run_times": {"this_property": ["Our DFT code, r²SCAN single point with density of states (24 atoms, 5×5×5 k-mesh, 10×10×10 k-mesh for the density of states): 47 s on 16 vCPUs (Intel Xeon)."]}}